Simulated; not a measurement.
{"formula": "TlAlP2O7", "space_group": "P2_1/c", "property": "Bader charges", "method": {"name": "r²SCAN, with Bader's analysis of the density", "program": "our DFT code", "known_error": "In our tests on over 100 crystals, our DFT code's and VASP's mean charges of an element differed by 0.01 e in the median, and by about 0.3 e at most, in perchlorates, where our DFT code's match a calculation with all the electrons."}, "notes": ["A Bader charge is not an oxidation state: in a salt it's usually smaller, and in an alloy it also counts how the atoms share the space.", "Our own script averages the atoms' charges, and gives any maximum of the density on a bond between two like atoms of a non-metal or metalloid to those atoms.", "The values leave out spin–orbit coupling.", "The remaining notes are on the crystal's structure and ground state.", "The gap in r²SCAN is typically 20 to 30% too narrow, by our tests.", "With spin–orbit coupling a gap in r²SCAN is usually too narrow, so it needn't be nearer the real one than the gap without."], "caution": "The crystal's structure or ground state is in some doubt; see the notes after the results.", "structure": {"cell": {"a": 7.468, "b": 9.671, "c": 8.12, "beta": 106.16}, "sites": [["Tl", "4e", 0.186, 0.1928, 0.0472], ["Al", "4e", 0.2401, 0.5997, 0.2598], ["P", "4e", 0.1272, 0.5958, 0.8338], ["P", "4e", 0.4297, 0.6283, 0.6856], ["O", "4e", 0.024, 0.0014, 0.7723], ["O", "4e", 0.0918, 0.7417, 0.7612], ["O", "4e", 0.1526, 0.5884, 0.0224], ["O", "4e", 0.3203, 0.6025, 0.502], ["O", "4e", 0.3195, 0.5447, 0.8008], ["O", "4e", 0.3768, 0.0658, 0.7652], ["O", "4e", 0.4369, 0.7208, 0.2407]], "relaxed_in": "r²SCAN", "starting_structure": "a guess, made by putting other elements into another crystal's structure, and relaxing or resizing it with learned potentials"}, "values": {"mean_charges_e": {"Tl": 0.85, "Al": 2.63, "P": 3.9, "O": -1.61}, "mean_basin_volumes_Å3": {"Tl": 28.6, "Al": 3.2, "P": 2.7, "O": 14.7}}, "ground_state": {"method": "r²SCAN", "program": "our DFT code", "energy_above_hull_meV_per_atom": 0, "magnetic_order": "none"}, "notes_on_the_results": {"notes": ["The remaining notes are on the crystal's structure and ground state.", "The ground state's band edges weren't searched for again with spin–orbit coupling, so its gap with that may be too wide."]}, "run_times": {"this_property": ["Our DFT code, r²SCAN single point with Bader charges (44 atoms, 72 k-points): 59 s on 16 vCPUs (Intel Xeon)."]}}